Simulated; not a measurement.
{"material": "amorphous Ge₂₁Sb₁₄Se₄₈.₁Te₁₆.₉", "family": "chalcogenide glasses", "design": {"Ge": 21, "As": 0, "Sb": 14, "Si": 0, "Ga": 0, "chalcogens": {"Se": 74, "Te": 26}}, "nominal_atomic_percent": {"Ge": 21, "Sb": 14, "Se": 48.1, "Te": 16.9}, "method": "One small cell of this glass, which a learned potential quenched from the melt. r²SCAN-D3 in the DFT code relaxed the atoms without spin, in a cell whose volume the potential had set, and HSE06 was run on the result. A gap lies between a cell's highest filled and lowest empty levels at Γ. The gap without tail states leaves about four orbitals per hundred atoms out of each band. The formation energy is from the elements' crystals, with no correction. The quench is many orders of magnitude faster than any real melt's, and the glass has no hydrogen or pores, so a deposited film may be denser or lighter. This composition may crystallise or unmix when it is really melted. In tests r²SCAN-D3 lowered the potential's resting cells by 20 to 75 meV/atom, so the potential's structures are approximate.", "check_against_measurements": "None of these values has been checked against measurements.", "atoms_in_the_cell": {"Ge": 17, "Sb": 12, "Se": 39, "Te": 14}, "shows_crystalline_order": false, "formation_energy_ev_per_atom": -0.136, "relaxation": {"converged": true, "steps": 28, "energy_change_ev": -2.299, "largest_force_left_ev_per_angstrom": 0.029}, "structure_from_the_learned_potential": {"cubic_cell_side_angstrom": 13.854, "positions_angstrom": {"Ge": [[4.358, 13.04, 4.281], [2.2, 6.229, 1.947], [8.221, 9.635, 13.177], [9.807, 3.347, 3.551], [9.315, 8.806, 4.816], [6.565, 11.215, 6.3], [11.876, 13.359, 1.073], [4.843, 5.393, 8.037], [3.962, 2.99, 10.947], [10.414, 7.548, 12.684], [11.053, 3.297, 10.009], [1.672, 0.633, 6.172], [1.321, 11.774, 3.525], [12.214, 0.391, 11.64], [4.928, 12.31, 0.653], [11.797, 10.921, 3.09], [5.253, 8.527, 10.354]], "Sb": [[6.886, 2.166, 1.475], [12.837, 4.991, 3.27], [2.07, 0.127, 12.495], [0.023, 8.025, 0.079], [12.763, 3.313, 6.653], [4.653, 7.786, 4.957], [5.922, 12.374, 10.103], [9.707, 9.836, 8.02], [12.613, 6.556, 8.889], [12.46, 12.552, 6.641], [7.952, 10.999, 1.672], [8.301, 5.28, 10.328]], "Se": [[10.094, 5.654, 3.565], [11.943, 10.968, 8.637], [9.425, 2.662, 1.322], [13.16, 11.317, 1.154], [7.166, 12.979, 0.12], [13.456, 1.287, 1.21], [10.319, 7.223, 10.295], [12.013, 2.488, 4.169], [2.751, 1.103, 10.155], [3.655, 11.832, 12.572], [0.911, 12.948, 7.769], [10.576, 8.891, 2.778], [4.022, 0.798, 5.977], [13.339, 5.65, 5.735], [7.21, 10.125, 10.88], [13.21, 4.328, 10.17], [1.962, 6.374, 13.433], [3.681, 5.594, 5.986], [6.681, 12.819, 4.347], [3.844, 3.093, 13.331], [8.202, 7.23, 13.511], [11.316, 0.979, 9.512], [10.433, 13.565, 13.057], [10.642, 7.925, 6.566], [3.179, 11.145, 5.054], [1.468, 2.889, 6.812], [10.594, 9.89, 12.791], [3.747, 13.844, 2.077], [12.009, 6.212, 13.774], [9.756, 3.727, 11.924], [7.322, 12.882, 7.994], [8.288, 2.42, 5.088], [0.599, 0.242, 4.1], [5.864, 3.246, 7.739], [10.609, 13.006, 3.075], [4.413, 6.83, 2.516], [9.149, 11.057, 5.695], [0.48, 7.747, 2.686], [13.28, 10.561, 4.991]], "Te": [[6.258, 3.405, 3.942], [13.389, 2.48, 12.76], [1.695, 3.871, 2.769], [1.847, 8.861, 7.853], [0.604, 8.297, 10.199], [6.03, 4.372, 13.737], [6.441, 2.551, 10.126], [5.351, 10.002, 1.768], [4.053, 10.494, 8.876], [9.664, 4.286, 8.059], [3.188, 5.316, 10.045], [0.078, 12.333, 11.376], [7.387, 7.103, 4.404], [6.604, 7.339, 8.265]]}}, "structure_relaxed_by_dft": {"cubic_cell_side_angstrom": 13.854, "positions_angstrom": {"Ge": [[4.252, 12.831, 4.363], [2.31, 5.924, 1.96], [8.315, 9.862, 13.036], [9.791, 3.32, 3.592], [9.201, 8.805, 4.821], [6.642, 11.333, 6.442], [11.834, 13.4, 0.923], [4.766, 5.353, 8.125], [4.098, 2.904, 10.938], [10.601, 7.897, 12.483], [11.014, 3.687, 9.978], [1.559, 0.564, 6.058], [1.341, 11.476, 3.454], [12.327, 0.64, 11.555], [4.656, 12.061, 0.751], [11.725, 10.947, 2.997], [5.016, 8.735, 10.539]], "Sb": [[6.701, 1.716, 2.132], [12.94, 4.962, 3.259], [2.176, 0.076, 12.445], [0.44, 8.125, 0.044], [12.662, 3.512, 6.738], [4.72, 7.629, 4.72], [5.912, 12.527, 10.134], [9.678, 9.845, 8.065], [13.073, 7.134, 8.884], [12.438, 12.448, 6.492], [7.788, 11.074, 1.549], [8.288, 5.65, 10.515]], "Se": [[10.034, 5.535, 3.078], [11.875, 11.082, 8.645], [9.199, 2.15, 1.573], [13.064, 11.342, 1.066], [6.764, 13.087, 0.164], [13.559, 1.21, 1.089], [10.339, 7.456, 10.145], [12.046, 2.541, 4.133], [3.181, 0.819, 10.138], [3.42, 11.608, 12.661], [0.821, 12.847, 7.666], [10.371, 9.038, 2.663], [3.911, 0.721, 5.912], [13.304, 5.788, 5.725], [7.187, 10.147, 10.878], [13.276, 4.543, 9.615], [2.155, 6.269, 13.448], [3.45, 5.8, 6.177], [6.577, 12.729, 4.3], [3.917, 3.043, 13.336], [8.445, 7.479, 13.438], [11.374, 1.349, 9.513], [10.463, 13.787, 12.889], [10.638, 7.966, 6.549], [3.111, 10.949, 5.137], [1.284, 2.821, 6.675], [10.663, 10.248, 12.563], [3.428, 13.524, 2.174], [12.281, 6.534, 13.438], [9.991, 4.098, 12.029], [7.289, 13.121, 8.039], [8.282, 2.583, 5.264], [0.53, 0.0, 4.032], [5.768, 3.205, 7.833], [10.534, 13.035, 2.921], [4.617, 6.252, 2.502], [9.153, 11.118, 5.734], [0.818, 7.639, 2.713], [13.138, 10.399, 4.893]], "Te": [[6.292, 3.808, 4.194], [13.451, 2.63, 12.803], [1.682, 3.613, 2.836], [1.993, 7.795, 8.331], [0.664, 8.744, 10.67], [6.444, 3.354, 13.719], [6.637, 2.847, 10.27], [5.31, 9.698, 1.555], [4.114, 10.776, 8.946], [9.34, 4.423, 8.183], [3.03, 5.104, 10.025], [0.054, 12.457, 11.381], [7.435, 6.735, 4.444], [6.378, 7.383, 8.486]]}}, "run_times": ["a learned potential's quench at 0.5 K/ps in LAMMPS, 4 melts to a run, 4 runs (399 to 401 atoms): 5,591 to 5,796 s each on 4 vCPUs (AMD EPYC).", "a learned potential's quench of 6 small cells in LAMMPS (82 atoms): 195 s on 4 vCPUs (AMD EPYC).", "r²SCAN-D3 relaxation, 6 runs (78 to 83 atoms): 170 to 531 s each on 16 vCPUs (AMD EPYC).", "r²SCAN-D3 single point, 6 runs (78 to 83 atoms): 11 to 20 s each on 16 vCPUs (AMD EPYC).", "HSE06 single point, 6 runs (78 to 83 atoms): 43 to 52 s each on 16 vCPUs (AMD EPYC)."]}